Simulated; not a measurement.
{"reaction": "Hf(CH3)2Cp2 + SiH3OSiOSiH3 → Hf(Si(CH3)(OSiH3)2)(CH3)Cp2", "site": "SiH3OSiOSiH3 stands for a twofold Si, which is a silylene. The surface is silica.", "what": "Insertion. It breaks Hf–C, and makes Hf–Si and Si–C.", "abbreviations": {"Cp": "cyclopentadienyl, C5H5"}, "about": "In area-selective deposition, unwanted growth often starts at a few sites or flaws of the surface that should stay bare. This is one first reaction at such a site, of a precursor, a fragment of one, an inhibitor, a co-reactant or a by-product. The second reactant is a small molecule that stands for one site of a surface, and its other groups only cap the bonds that would go on into the solid. It's free in the gas, so it lacks the solid's stiffness, crowding and neighbouring sites, and a cap that bends round and binds can set a value or a trend. Each molecule is taken as a monomer, though some dimerise, as many of Al's do. The entropies and rates are those of two free molecules, so they don't give a chance of sticking to a surface. The reaction was listed by rule, so the same pair may react faster in another way, and its molecules may never have been made. A complex may be held by a cap, and needn't be the lowest. Formulas show which atoms were joined at the start, and no multiple bonds.", "method": {"program": "PySCF 2.15.1, in Gaussian basis sets with density fitting. Elements beyond Kr have scalar-relativistic core potentials, and lighter ones no relativity.", "search": "The learned potential OrbMol-v2 searched each molecule's shapes, conformers and spins. It sought the path from random guesses with the bonds half made, and by drawing the free molecules together, and followed each saddle down on both sides. Isomers of one complex are taken to interconvert freely.", "structures": "The lowest few forms of each molecule and the lowest path's saddles were relaxed in ωB97X-D3(BJ), in def2-TZVP with def2-SVP on C and H. So were that path's intermediates, and the reactants' complex and the deepest one where the potential binds them by over 34 kJ/mol, in one whole spin. That functional also gave the harmonic vibrations (by finite differences), the dipoles, the Mayer bond orders and the Hirshfeld charges, whose free atoms are spherical, spin-restricted Hartree–Fock ones.", "energies": "Single points on those structures in def2-TZVPD, with no counterpoise correction. ωB97M-V is the main method, and each molecule has the spin that is lowest in it. Open shells are unrestricted, and so is a singlet saddle, pair's complex or molecule with a partly filled d shell, where ωB97X-D3(BJ) finds that lower. Those states were tested for stability only in that functional, from which the others start. The d⁰ molecules of Cr, Ru and Os were tested too, unless a doubt says otherwise, but are taken as open shells only where all four functionals prefer that by 8 kJ/mol or more, since exact exchange favours it. Other singlet molecules are restricted and untested. r²SCAN has no exact exchange, and usually puts barriers too low. Spin–orbit coupling is left out, but for the levels of free O, OH and halogen atoms, which are from separate first-order PBE0 runs in our DFT code.", "thermal_terms": "Ideal gases at 1 bar, of rigid rotors with unscaled harmonic vibrations, each in one conformer. The entropy of modes under about 100 cm⁻¹ is damped by Grimme's formula. All the methods share these terms.", "rates": "Transition-state theory from the free reactants over each saddle, with Eckart's tunnelling. That is in series with their meeting, as hard spheres 5 Å across, and with the products' parting, by detailed balance with such a meeting (or for a single product, with its falling apart at kT/h). They're forward rates, in the limit of high pressure, with any complex in a steady state. An error of 10 kJ/mol changes one eightfold at 300 °C. The shared entropies' error can be tenfold too, and isn't in the spread."}, "known_errors": ["Against measurements on small molecules, ωB97M-V missed three of our five marks. Its reaction enthalpies are off by 7 kJ/mol on average (8%) in 27 cases with no transition metal, which passed, and by 20 (24%) in 14 with one, which missed. Its 16 rates of abstraction are off threefold on average, which passed. Its 12 other rates are off twentyfold, and their changes between like cases by 106%, which missed. The worst are its only two of transition metals: Ti(NMe2)4 with NH3 is ten million times too slow, for no known reason, and Fe(CO)4 with H2, which changes spin, 20,000 times too fast. Its 20 activation energies are off by 7 kJ/mol (42%), which missed. In that order CCSD(T), which lacks that Ti case, is off by 6%, 16%, elevenfold, eightfold and 21%. Four more cases have no calculated rate. Nearly all the rates are of silanes and germanes, and none is of Mo, W, Ru, Rh or Ir, nor of an exchange between centres, a silylation, an addition to an oxo or a transfer of O.", "In 47 random cases with a rate, most of them small, a separate search from other random starts gave one over ten times higher in 1 (2%), by 300,000 times, and over ten times lower in 2.", "DFT refines only the potential's lowest saddle for a stage, unless that fails. ", "No site's model was checked against a measurement on a surface. So a small difference between two sites may be chance."], "molecules": {"Hf(CH3)2Cp2": {"spin": "singlet", "reacting_bonds": ["Hf–C 2.25 Å, order 1.07"], "charges_e": ["Hf +0.53"], "dipole_D": 1.9, "symmetry_number": 2}, "SiH3OSiOSiH3": {"spin": "singlet", "dipole_D": 1.32, "symmetry_number": 2}, "Hf(Si(CH3)(OSiH3)2)(CH3)Cp2": {"spin": "singlet", "reacting_bonds": ["Hf–Si 2.70 Å, order 0.84", "Si–C 1.88 Å, order 1.16"], "charges_e": ["Hf +0.44", "Si +0.30"], "dipole_D": 3.7, "symmetry_number": 1}}, "the_parted_bond_in_the_product": "Hf–C 3.88 Å, order 0.00", "reaction_enthalpy_at_298_K_kJ_mol": {"ωB97M-V": -158.9, "PW6B95-D3(BJ)": -172.3, "PBE0-D3(BJ)": -185.8, "r²SCAN-D4": -177.8, "range": "26.9 kJ/mol, 15% of their mean size", "signs": "agree"}, "of_which_zero_point_kJ_mol": 8.4, "reaction_entropy_at_298_K_J_mol_K": -183.4, "ωB97M-V_reaction_free_energy_at_1_bar_kJ_mol": {"100 °C": -89.3, "200 °C": -69.3, "300 °C": -49.1, "400 °C": -29.0}, "paths": [{"whole_spin": "singlet", "tries": 560, "path": "The lowest found. A lower one may exist.", "stages": [{"saddle_between": "the reactants' complex and the product, by descents in DFT", "imaginary_mode_cm-1": "31i", "enthalpy_over_the_free_reactants_at_298_K_kJ_mol": {"ωB97M-V": -18.0, "PW6B95-D3(BJ)": -29.2, "PBE0-D3(BJ)": -23.4, "r²SCAN-D4": -17.1, "range": "12.1 kJ/mol, 55% of their mean size", "signs": "agree"}, "of_which_zero_point_kJ_mol": 6.4, "entropy_at_298_K_J_mol_K": -202.5, "parting": ["Hf–C 2.28 Å, order 0.97"], "forming": ["Hf–Si 3.56 Å, order 0.22", "Si–C 2.88 Å, order 0.13"], "charge_on_the_first_reactants_atoms_e": 0.07, "structure_Å": "Hf 0.00 0.00 0.00; C -0.55 -1.86 1.21; H -0.75 -1.68 2.28; H -0.16 -2.88 1.09; H -1.55 -1.90 0.72; C -2.17 0.49 -0.43; H -2.31 1.41 -1.02; H -2.67 -0.33 -0.98; H -2.73 0.63 0.51; C -0.15 -0.09 -2.52; H -0.97 0.43 -3.01; C -0.17 -1.44 -2.07; H -1.01 -2.12 -2.15; C 1.08 -1.73 -1.49; H 1.38 -2.68 -1.06; C 1.87 -0.55 -1.55; H 2.89 -0.45 -1.17; C 1.11 0.46 -2.19; H 1.44 1.47 -2.42; C 0.91 0.82 2.21; H 1.18 0.09 2.96; C 1.75 1.33 1.18; H 2.79 1.06 1.03; C 0.99 2.26 0.42; H 1.36 2.85 -0.42; C -0.31 2.32 0.97; H -1.14 2.93 0.60; C -0.37 1.42 2.06; H -1.25 1.21 2.67; Si 0.83 -3.12 4.28; H 1.63 -3.73 5.37; H -0.09 -2.10 4.85; H 0.02 -4.17 3.60; O 1.84 -2.38 3.22; Si 2.27 -2.20 1.63; O 2.22 -3.75 1.04; Si 1.99 -5.32 1.48; H 2.86 -6.18 0.63; H 0.57 -5.69 1.27; H 2.35 -5.52 2.90"}]}], "rates": {"°C": [100, 200, 300, 400], "log10_rate_constant_cm3_per_molecule_and_s": {"ωB97M-V": [-14.6, -15.0, -15.2, -15.4], "PW6B95-D3(BJ)": [-13.0, -13.7, -14.2, -14.5], "PBE0-D3(BJ)": [-13.8, -14.4, -14.7, -15.0], "r²SCAN-D4": [-14.7, -15.1, -15.3, -15.4], "range": [1.7, 1.4, 1.1, 0.9]}, "ωB97M-V_log10_chance_per_collision": [-4.9, -5.4, -5.7, -5.9], "ωB97M-V_limited_at_300_°C_by": "a saddle", "ωB97M-V_tunnelling_factor_at_the_highest_saddle": [1.0, 1.0, 1.0, 1.0]}, "doubts": ["Some of these results are doubtful; see the notes after them."], "notes_on_the_results": {"doubts": ["Its highest saddle lies below the free reactants in electronic energy, where transition-state theory overstates the rate. No barrier was sought on the way into the complex before it."]}, "run_times": ["search over shapes, conformers and spins, with the learned potential OrbMol-v2, 2 runs (29 to 40 atoms): 193 to 475 s each on 16 vCPUs (AMD EPYC).", "ωB97X-D3(BJ) relaxations and vibrations, and single points in four functionals, in PySCF, 2 runs (11 to 29 atoms): 578 to 4,411 s each on 8 vCPUs (AMD EPYC).", "search over shapes, conformers and spins, with the learned potential OrbMol-v2 (11 atoms): 52 s on 4 vCPUs (AMD EPYC).", "ωB97X-D3(BJ) relaxations and vibrations, and single points in four functionals, in PySCF, 2 runs (40 atoms): 10,955 to 13,596 s each on 32 vCPUs (AMD EPYC).", "search for a reaction's path, with the learned potential OrbMol-v2, 2 runs (40 atoms): 4,084 to 7,046 s each on 16 vCPUs (AMD EPYC, Intel Xeon).", "ωB97X-D3(BJ) saddle search and vibrations, and single points in four functionals, in PySCF (40 atoms): 22,086 s on 32 vCPUs (AMD EPYC)."]}